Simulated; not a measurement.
{"formula": "RaBeH4", "space_group": "Ama2", "property": "Bader charges", "method": {"name": "r²SCAN, with Bader's analysis of the density", "program": "our DFT code", "known_error": "In our tests on over 100 crystals, our DFT code's and VASP's mean charges of an element differed by 0.01 e in the median, and by about 0.3 e at most, in perchlorates, where our DFT code's match a calculation with all the electrons."}, "notes": ["A Bader charge is not an oxidation state: in a salt it's usually smaller, and in an alloy it also counts how the atoms share the space.", "Our own script averages the atoms' charges, and gives any maximum of the density on a bond between two like atoms of a non-metal or metalloid to those atoms.", "The values leave out spin–orbit coupling.", "The remaining notes are on the crystal's structure and ground state.", "Nearly all the compounds of Ra from which the hull is built are copies of like elements' compounds, so a missing competing phase is likelier than usual.", "The gap in r²SCAN is typically 20 to 30% too narrow, by our tests."], "values": {"mean_charges_e": {"Ra": 1.57, "Be": 1.61, "H": -0.79}, "mean_basin_volumes_Å3": {"Ra": 31.7, "Be": 2.2, "H": 13.3}}, "structure": {"cell": {"a": 8.824, "b": 8.693, "c": 4.543}, "sites": [["Ra", "4a", 0, 0, 0], ["Be", "4b", 0.25, 0.1391, 0.4625], ["H", "4b", 0.25, 0.1463, 0.1502], ["H", "4b", 0.25, 0.478, 1.0464], ["H", "8c", 0.1081, 0.2029, 0.5608]], "relaxed_in": "r²SCAN", "starting_structure": "a guess, made by putting other elements into another crystal's structure, with its cell estimated from like compounds, by learned potentials and a fit to DFT's volumes"}, "ground_state": {"method": "r²SCAN", "program": "our DFT code", "energy_above_hull_meV_per_atom": 0, "magnetic_order": "none"}, "run_times": {"this_property": ["Our DFT code, r²SCAN single point with Bader charges (12 atoms, 256 k-points): 13 s on 4 vCPUs (AMD EPYC)."]}}